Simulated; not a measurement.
{"material": "Pm-3m ScPt₃(110) on Fm-3m CrN(100)", "family": "metals on semiconductors and insulators", "design": {"substrate": "CrN", "film": "ScPt3", "fit": 1}, "method": "One abrupt interface between two stoichiometric slabs in vacuum, at 0 K, with the film strained to the substrate. Indices are on the axes of each space group's standard setting. Each crystal was relaxed beforehand in r²SCAN+rVV10 in VASP. The learned potential PET-MAD ranked its faces and endings, and with D3 chose the arrangement, and but for magnetic metals and some other magnets set the film's thinning and inner displacements and each slab's far face, which DFT holds as they are. r²SCAN+rVV10 in our DFT code (PAW, 480 eV, dipole correction) relaxed up to 6 Å on each side of the interface, and the same atoms of each slab alone, for up to three pairs of endings. The values are those of the pair with the highest work of separation less the cost of its two cuts, which is the potential's less what the bare slabs gain in DFT. Band edges are those of the unstrained bulk crystals in HSE06, plus any spin–orbit shift from r²SCAN in VASP, lined up by the atoms' potentials in each slab's middle, and followed to the interface along any field there.", "check_against_measurements": {"summary": "The barriers were compared with published measurements on 249 pairs, whatever face was measured and with a pair's two barriers related by its measured gap, and were 0.45 eV off for electrons and 0.53 for holes (root mean square), with the largest misses on wide gaps. Their differences between two substrates under one metal beat predicting none, though for electrons only narrowly without the gaps of over 5 eV, but those between two metals on one substrate didn't: they were 0.44 eV off against 0.38, though 70% of those measured at 0.2 eV or more had the right sign. The works were compared with those of 62 pairs, mostly from liquid drops on ceramics or glass and then raised by 28% (the median by which the solid metals' calculated surface energies exceed their liquids' measured surface tensions), and were 0.76 J/m² too high on average, most of all on nitrides, SiC and diamond, and their differences were worse than predicting none (1.04 against 0.54 J/m²). The dipole is unchecked. Where two metals' barriers were calculated to differ by 0.65 eV or more, the measured difference was typically a third of that, so a ranking of metals is the calculation's, and may not hold in real contacts. The 25 electron barriers that were calculated at 0.6 eV or less, with 1.5 eV or more for holes, were 0.5 eV too low on average. About a fifth of the library was added after this comparison: most of its magnets, ordered alloys and semimetals, every crystal of over 24 atoms, and those with Pr, Nd or a noble gas. Eleven electron barriers with those metals, seven of them Cr's, were then 0.77 eV off, or 0.43 without Cr on BN, which was 2.2 eV too low. Three more were stopped unfinished.", "properties": {"electron barrier": {"bar": "missed, with an error in a change of substrate of 0.63 eV, against a bar of 0.40 and 1.31 for predicting no change", "least_change_taken_as_resolved": "0.65 eV"}, "hole barrier": {"bar": "missed, with an error in a change of substrate of 0.80 eV, against a bar of 0.40 and 1.71 for predicting no change", "least_change_taken_as_resolved": "0.8 eV"}}, "failed": {"a barrier's change between two metals on one substrate": "an error of 0.44 eV, against a bar of 0.40 and 0.38 for predicting no change", "work of separation": "an error in a change of 1.04 J/m², against a bar of 0.45 and 0.54 for predicting no change"}}, "known_limit": "Against measurements of liquid metals on crystals with a gap, this method's works of separation did worse than predicting no change. They are those of ideal, clean faces, and can be many times the measured ones, above all on diamond, SiC and nitrides. Our DFT code often warns that a k-mesh, which is shifted off Γ, lacks the crystal's symmetry. For 107 bulk crystals with that warning, the HSE06 gaps were within 0.1 eV of VASP's. Its effect on the slabs is untested.", "warnings": ["Real CrN has another antiferromagnetic order than this one.", "HSE06 can miss a magnet's gap by over 1 eV. It makes those of iron(III)'s and chromium(III)'s oxides too wide, and those of manganese(II)'s compounds too narrow.", "Nothing tests how far the two crystals would react in time, or whether this interface could be grown. Other faces, endings or oxygen contents can give very different values."], "caution": "Some of these results are doubtful; see the notes after them.", "substrate": {"formula": "CrN", "space_group": "Fm-3m", "lattice_lengths_A": [4.15, 4.15, 4.15], "face": "(100)", "cells_in_the_ending": 1, "outer_planes_before_relaxing": "Cr₂N₂, Cr₂N₂ at 2.1 Å", "on_the_relaxed_bare_face": "each element's outermost atom lies at a depth of 0.0 Å for N and 0.1 Å for Cr", "space_group_note": "The group is that without the spins. The cell was relaxed in a magnetic order of lower symmetry.", "hse06_gap_eV": 1.62, "r2scan_rvv10_gap_without_spin_orbit_coupling_eV": 0.29, "spin_orbit_coupling_included": false, "bare_ionisation_energy_eV": 4.91, "bare_electron_affinity_eV": 3.29}, "film": {"formula": "ScPt3", "space_group": "Pm-3m", "lattice_lengths_A": [3.973, 3.973, 3.973], "face": "(110)", "cells_in_the_ending": 1, "outer_planes_before_relaxing": "Pt₂, ScPt at 1.4 Å, Pt₂ at 2.8 Å", "on_the_relaxed_bare_face": "each element's outermost atom lies at a depth of 0.0 Å for Pt and 1.2 Å for Sc", "note": "The lattice lengths are the unstrained crystal's, and the bare levels the strained film's.", "bare_work_function_eV": 4.8}, "fit": "3 cells of ScPt₃(110) on 4 of CrN(100), with [1-10] along [01-1], in 68.8 Å² and 236 atoms; the film is strained by +2.6% and +0.2% in the plane and −0.7% along its normal", "values": {"electron_barrier_eV": 0.37, "hole_barrier_eV": 1.25, "work_of_separation_J_per_m2": 2.83, "shortest_distance_across_A": 2.08, "interface_dipole_eV": 1.14}, "standard_errors": {"electron_barrier_eV": 0.2, "hole_barrier_eV": 0.2, "interface_dipole_eV": 0.2}, "definitions": {"electron_barrier_eV": "The substrate's conduction edge less the Fermi level.", "hole_barrier_eV": "The Fermi level less the substrate's valence edge.", "work_of_separation_J_per_m2": "The energy to part the interface into two relaxed slabs, with the film still strained.", "shortest_distance_across_A": "The shortest distance between an atom of the substrate and one of the film.", "interface_dipole_eV": "How far joining raises the film's levels against the substrate's, from where a common vacuum level puts them.", "standard_errors": "Rough allowances for tied endings, a field in a slab, charge in r²SCAN's bands or a semimetal's gap on the k-mesh. They aren't statistical, and leave out the method's own error."}, "search": ["the learned potential PET-MAD, with D3's dispersion, relaxed 32 placings of 2 pairs of endings, and has a work of separation of 2.58 J/m² for this one", "CrN ends, before relaxing and in one cell of its face, in Cr₂N₂, Cr₂N₂ at 2.1 Å", "ScPt₃ ends, before relaxing and in one cell of its face, in Pt₂, ScPt at 1.4 Å, Pt₂ at 2.8 Å", "the potential has no spin, and was given Al in place of Cr", "in the search, magnetic CrN kept its bulk's structure throughout"], "other_endings": ["in the same DFT with ScPt₃ ending in ScPt, Pt₂ at 1.4 Å, ScPt at 2.8 Å, which ranks 0.51 J/m² behind: electron barrier 0.55 eV, hole barrier 1.07 eV, dipole −0.12 eV and work of separation 2.31 J/m², with a bare work function of 3.72 eV for ScPt₃ and Sc–N nearest across (its joined cell's furthest atom, of Cr, moved 0.19 Å)"], "bonding": "shortest distance across 2.08 Å (Pt–N, the film's atom first); contacts within 1.17 times their covalent radii and 0.7 Å of both atoms' shortest: Pt–N 8.7 per nm² at 2.08–2.16 Å, Pt–Cr 11.6 per nm² at 2.68–2.71 Å, Sc–Cr 2.9 per nm² at 3.44 Å", "magnetism": ["bulk CrN is antiferromagnetic, with 2.8 µB on Cr, which came lowest from 3 collinear starts in VASP's r²SCAN before it was relaxed, by 23 meV for each magnetic atom; longer and non-collinear orders weren't tried, and the real crystal's may differ", "in our DFT code's spheres, which differ from VASP's, its magnetic atoms nearest the interface have 2.3 to 2.4 µB on Cr, against 2.3 µB on Cr at the bare face; inside the slab they have 2.3 to 2.4 µB on Cr", "CrN's cells are counted as magnetic ones, and its slab's moments needn't cancel", "with spins started as in the bulk, the joined cell has 0.4 µB, and its parts 0.0"], "moments_of_the_structures_atoms_bohr_magnetons": [2.42, -0.0, -2.42, 0.0, 2.35, 0.04, -2.35, -0.04, 2.37, -0.0, -2.37, 0.0, 2.36, -0.0, -2.36, 0.0, 2.36, -0.0, -2.36, -0.0, 2.37, 0.0, -2.36, -0.0, 2.37, -0.0, -2.36, 0.0, 2.36, 0.0, -2.36, -0.0, 2.33, -0.01, -2.33, 0.01, 2.34, -0.02, -2.34, 0.01, 2.39, -0.02, -2.42, 0.01, 2.42, -0.0, -2.42, 0.0, 2.35, 0.04, -2.35, -0.04, 2.37, -0.0, -2.37, 0.0, 2.36, -0.0, -2.36, 0.0, 2.36, 0.0, -2.36, -0.0, 2.36, 0.0, -2.36, -0.0, 2.37, 0.0, -2.37, -0.0, 2.31, 0.0, -2.31, -0.0, 2.33, 0.0, -2.33, -0.01, 2.25, -0.02, -2.25, 0.01, 2.28, -0.01, -2.28, -0.02, 2.42, -0.0, -2.42, 0.0, 2.35, 0.04, -2.35, -0.04, 2.37, -0.0, -2.37, 0.0, 2.36, -0.0, -2.36, 0.0, 2.36, -0.0, -2.36, -0.0, 2.37, -0.0, -2.36, -0.0, 2.37, -0.0, -2.37, 0.0, 2.36, -0.0, -2.36, 0.0, 2.35, -0.01, -2.35, 0.01, 2.34, -0.03, -2.34, 0.02, 2.27, -0.02, -2.27, 0.01, 2.42, -0.0, -2.42, 0.0, 2.35, 0.04, -2.35, -0.04, 2.37, -0.0, -2.37, 0.0, 2.36, -0.0, -2.36, 0.0, 2.36, -0.0, -2.36, -0.0, 2.37, -0.0, -2.36, -0.0, 2.37, -0.0, -2.37, 0.0, 2.37, -0.0, -2.36, 0.0, 2.35, -0.01, -2.35, 0.01, 2.35, -0.03, -2.35, 0.02, 2.39, -0.03, -2.42, 0.01, 0.0, 0.0, 0.0, 0.0, -0.0, 0.0, 0.01, 0.0, -0.0, 0.0, 0.0, 0.01, -0.0, 0.03, 0.02, 0.02, -0.0, -0.04, 0.01, -0.01, -0.0, 0.0, 0.0, 0.0, -0.0, 0.0, 0.0, -0.0, -0.0, 0.01, 0.02, 0.03, -0.01, 0.01, 0.03, 0.03, 0.02, 0.08, 0.03, -0.0, -0.0, 0.0, 0.0, 0.0, -0.0, 0.0, 0.01, 0.0, -0.0, 0.01, 0.0, 0.01, -0.01, 0.01, 0.02, 0.02, 0.02, 0.08, 0.01, -0.02], "structure": {"cell_A": [[0.0, 5.765, 0.0], [-11.941, 0.0, 0.0], [0.0, 0.0, 50.4]], "symbols": "Cr N Cr N Cr N Cr N Cr N Cr N Cr N Cr N Cr N Cr N Cr N Cr N Cr N Cr N Cr N Cr N Cr N Cr N Cr N Cr N Cr N Cr N Cr N Cr N Cr N Cr N Cr N Cr N Cr N Cr N Cr N Cr N Cr N Cr N Cr N Cr N Cr N Cr N Cr N Cr N Cr N Cr N Cr N Cr N Cr N Cr N Cr N Cr N Cr N Cr N Cr N Cr N Cr N Cr N Cr N Cr N Cr N Cr N Cr N Cr N Cr N Cr N Cr N Cr N Cr N Cr N Cr N Cr N Cr N Cr N Cr N Cr N Cr N Cr N Cr N Cr N Cr N Cr N Cr N Cr N Cr N Cr N Cr N Cr N Cr N Cr N Cr N Cr N Sc Pt Pt Pt Sc Pt Pt Pt Sc Pt Pt Pt Sc Pt Pt Pt Sc Pt Pt Pt Sc Pt Pt Pt Sc Pt Pt Pt Sc Pt Pt Pt Sc Pt Pt Pt Sc Pt Pt Pt Sc Pt Pt Pt Sc Pt Pt Pt Sc Pt Pt Pt Sc Pt Pt Pt Sc Pt Pt Pt", "substrate_atoms": 176, "positions_from_the_learned_potential_A": [[-5.97, 1.84, 7.63], [-7.46, 3.28, 7.63], [-5.97, 4.72, 7.63], [-7.46, 0.4, 7.63], [-7.46, 3.38, 9.7], [-5.97, 4.83, 9.7], [-7.46, 0.5, 9.7], [-5.97, 1.94, 9.7], [-5.97, 4.93, 11.77], [-7.46, 0.61, 11.77], [-5.97, 2.05, 11.77], [-7.46, 3.49, 11.77], [-7.46, 0.71, 13.84], [-5.97, 2.15, 13.84], [-7.46, 3.59, 13.84], [-5.97, 5.03, 13.84], [-5.97, 2.26, 15.92], [-7.46, 3.7, 15.92], [-5.97, 5.14, 15.92], [-7.46, 0.82, 15.92], [-7.46, 3.8, 17.99], [-5.97, 5.24, 17.99], [-7.46, 0.92, 17.99], [-5.97, 2.36, 17.99], [-5.97, 5.35, 20.06], [-7.46, 1.02, 20.06], [-5.97, 2.47, 20.06], [-7.46, 3.91, 20.06], [-7.46, 1.13, 22.13], [-5.97, 2.57, 22.13], [-7.46, 4.01, 22.13], [-5.97, 5.45, 22.13], [-5.97, 2.67, 24.21], [-7.46, 4.12, 24.21], [-5.97, 5.56, 24.21], [-7.46, 1.23, 24.21], [-7.46, 4.22, 26.28], [-5.97, 5.66, 26.28], [-7.46, 1.34, 26.28], [-5.97, 2.78, 26.28], [-8.96, -0.0, 28.35], [-7.46, 1.44, 28.35], [-8.96, 2.88, 28.35], [-7.46, 4.32, 28.35], [-2.99, 1.84, 7.63], [-4.48, 3.28, 7.63], [-2.99, 4.72, 7.63], [-4.48, 0.4, 7.63], [-4.48, 3.38, 9.7], [-2.99, 4.83, 9.7], [-4.48, 0.5, 9.7], [-2.99, 1.94, 9.7], [-2.99, 4.93, 11.77], [-4.48, 0.61, 11.77], [-2.99, 2.05, 11.77], [-4.48, 3.49, 11.77], [-4.48, 0.71, 13.84], [-2.99, 2.15, 13.84], [-4.48, 3.59, 13.84], [-2.99, 5.03, 13.84], [-2.99, 2.26, 15.92], [-4.48, 3.7, 15.92], [-2.99, 5.14, 15.92], [-4.48, 0.82, 15.92], [-4.48, 3.8, 17.99], [-2.99, 5.24, 17.99], [-4.48, 0.92, 17.99], [-2.99, 2.36, 17.99], [-2.99, 5.35, 20.06], [-4.48, 1.02, 20.06], [-2.99, 2.47, 20.06], [-4.48, 3.91, 20.06], [-4.48, 1.13, 22.13], [-2.99, 2.57, 22.13], [-4.48, 4.01, 22.13], [-2.99, 5.45, 22.13], [-2.99, 2.67, 24.21], [-4.48, 4.12, 24.21], [-2.99, 5.56, 24.21], [-4.48, 1.23, 24.21], [-4.48, 4.22, 26.28], [-2.99, 5.66, 26.28], [-4.48, 1.34, 26.28], [-2.99, 2.78, 26.28], [-5.97, -0.0, 28.35], [-4.48, 1.44, 28.35], [-5.97, 2.88, 28.35], [-4.48, 4.32, 28.35], [-0.0, 1.84, 7.63], [-1.49, 3.28, 7.63], [-0.0, 4.72, 7.63], [-1.49, 0.4, 7.63], [-1.49, 3.38, 9.7], [-0.0, 4.83, 9.7], [-1.49, 0.5, 9.7], [-0.0, 1.94, 9.7], [-0.0, 4.93, 11.77], [-1.49, 0.61, 11.77], [-0.0, 2.05, 11.77], [-1.49, 3.49, 11.77], [-1.49, 0.71, 13.84], [-0.0, 2.15, 13.84], [-1.49, 3.59, 13.84], [-0.0, 5.03, 13.84], [-0.0, 2.26, 15.92], [-1.49, 3.7, 15.92], [-0.0, 5.14, 15.92], [-1.49, 0.82, 15.92], [-1.49, 3.8, 17.99], [-0.0, 5.24, 17.99], [-1.49, 0.92, 17.99], [-0.0, 2.36, 17.99], [-0.0, 5.35, 20.06], [-1.49, 1.02, 20.06], [-0.0, 2.47, 20.06], [-1.49, 3.91, 20.06], [-1.49, 1.13, 22.13], [-0.0, 2.57, 22.13], [-1.49, 4.01, 22.13], [-0.0, 5.45, 22.13], [-0.0, 2.67, 24.21], [-1.49, 4.12, 24.21], [-0.0, 5.56, 24.21], [-1.49, 1.23, 24.21], [-1.49, 4.22, 26.28], [0.0, 5.66, 26.28], [-1.49, 1.34, 26.28], [-0.0, 2.78, 26.28], [-2.99, -0.0, 28.35], [-1.49, 1.44, 28.35], [-2.99, 2.88, 28.35], [-1.49, 4.32, 28.35], [-8.96, 1.84, 7.63], [-10.45, 3.28, 7.63], [-8.96, 4.72, 7.63], [-10.45, 0.4, 7.63], [-10.45, 3.38, 9.7], [-8.96, 4.83, 9.7], [-10.45, 0.5, 9.7], [-8.96, 1.94, 9.7], [-8.96, 4.93, 11.77], [-10.45, 0.61, 11.77], [-8.96, 2.05, 11.77], [-10.45, 3.49, 11.77], [-10.45, 0.71, 13.84], [-8.96, 2.15, 13.84], [-10.45, 3.59, 13.84], [-8.96, 5.03, 13.84], [-8.96, 2.26, 15.92], [-10.45, 3.7, 15.92], [-8.96, 5.14, 15.92], [-10.45, 0.82, 15.92], [-10.45, 3.8, 17.99], [-8.96, 5.24, 17.99], [-10.45, 0.92, 17.99], [-8.96, 2.36, 17.99], [-8.96, 5.35, 20.06], [-10.45, 1.02, 20.06], [-8.96, 2.47, 20.06], [-10.45, 3.91, 20.06], [-10.45, 1.13, 22.13], [-8.96, 2.57, 22.13], [-10.45, 4.01, 22.13], [-8.96, 5.45, 22.13], [-8.96, 2.67, 24.21], [-10.45, 4.12, 24.21], [-8.96, 5.56, 24.21], [-10.45, 1.23, 24.21], [-10.45, 4.22, 26.28], [-8.96, 5.66, 26.28], [-10.45, 1.34, 26.28], [-8.96, 2.78, 26.28], [0.0, 0.0, 28.35], [-10.45, 1.44, 28.35], [-11.94, 2.88, 28.35], [-10.45, 4.32, 28.35], [-4.5, 2.86, 42.77], [-4.5, 5.73, 42.66], [-6.49, 4.26, 41.59], [-6.49, 1.44, 41.59], [-4.5, 5.74, 40.07], [-4.5, 2.86, 40.12], [-6.49, 1.42, 38.7], [-6.49, 4.29, 38.7], [-4.5, 2.85, 37.33], [-4.5, 5.73, 37.33], [-6.49, 4.29, 35.93], [-6.49, 1.41, 35.93], [-4.5, 5.73, 34.53], [-4.5, 2.85, 34.55], [-6.46, 1.43, 33.16], [-6.46, 4.28, 33.16], [-4.5, 2.86, 31.68], [-4.5, 5.74, 31.79], [-6.61, 4.3, 30.48], [-6.61, 1.41, 30.48], [-8.48, 2.86, 42.77], [-8.48, 5.73, 42.66], [-10.47, 4.26, 41.59], [-10.47, 1.44, 41.59], [-8.48, 5.74, 40.07], [-8.48, 2.86, 40.12], [-10.47, 1.42, 38.7], [-10.47, 4.29, 38.7], [-8.48, 2.85, 37.33], [-8.48, 5.73, 37.33], [-10.47, 4.29, 35.93], [-10.47, 1.41, 35.93], [-8.46, 5.74, 34.56], [-8.47, 2.86, 34.57], [-10.47, 1.43, 33.18], [-10.47, 4.28, 33.18], [-8.5, 2.85, 31.84], [-8.51, 5.74, 31.88], [-10.47, 4.28, 30.49], [-10.47, 1.41, 30.49], [-0.52, 2.86, 42.77], [-0.52, 5.73, 42.66], [-2.51, 4.26, 41.59], [-2.51, 1.44, 41.59], [-0.52, 5.74, 40.07], [-0.52, 2.86, 40.12], [-2.51, 1.42, 38.7], [-2.51, 4.29, 38.7], [-0.52, 2.85, 37.33], [-0.52, 5.73, 37.33], [-2.51, 4.29, 35.93], [-2.51, 1.41, 35.93], [-0.54, 5.74, 34.56], [-0.53, 2.85, 34.57], [-2.54, 1.43, 33.16], [-2.54, 4.28, 33.16], [-0.49, 2.85, 31.83], [-0.49, 5.74, 31.88], [-2.39, 4.3, 30.48], [-2.39, 1.41, 30.48]], "relaxed_positions_A": [[-5.97, 1.84, 7.63], [-7.46, 3.28, 7.63], [-5.97, 4.72, 7.63], [-7.46, 0.4, 7.63], [-7.46, 3.38, 9.7], [-5.97, 4.83, 9.7], [-7.46, 0.5, 9.7], [-5.97, 1.94, 9.7], [-5.97, 4.93, 11.77], [-7.46, 0.61, 11.77], [-5.97, 2.05, 11.77], [-7.46, 3.49, 11.77], [-7.46, 0.71, 13.84], [-5.97, 2.15, 13.84], [-7.46, 3.59, 13.84], [-5.97, 5.03, 13.84], [-5.97, 2.26, 15.92], [-7.46, 3.7, 15.92], [-5.97, 5.14, 15.92], [-7.46, 0.82, 15.92], [-7.46, 3.8, 17.99], [-5.97, 5.24, 17.99], [-7.46, 0.92, 17.99], [-5.97, 2.36, 17.99], [-5.97, 5.35, 20.06], [-7.46, 1.02, 20.06], [-5.97, 2.47, 20.06], [-7.46, 3.91, 20.06], [-7.46, 1.13, 22.13], [-5.97, 2.57, 22.13], [-7.46, 4.01, 22.13], [-5.97, 5.45, 22.13], [-5.97, 2.67, 24.19], [-7.47, 4.11, 24.21], [-5.97, 5.56, 24.18], [-7.47, 1.23, 24.21], [-7.46, 4.22, 26.26], [-5.98, 5.65, 26.24], [-7.45, 1.35, 26.27], [-5.98, 2.77, 26.24], [-8.93, 0.01, 28.35], [-7.44, 1.44, 28.4], [-8.94, 2.89, 28.38], [-7.43, 4.32, 28.4], [-2.99, 1.84, 7.63], [-4.48, 3.28, 7.63], [-2.99, 4.72, 7.63], [-4.48, 0.4, 7.63], [-4.48, 3.38, 9.7], [-2.99, 4.83, 9.7], [-4.48, 0.5, 9.7], [-2.99, 1.94, 9.7], [-2.99, 4.93, 11.77], [-4.48, 0.61, 11.77], [-2.99, 2.05, 11.77], [-4.48, 3.49, 11.77], [-4.48, 0.71, 13.84], [-2.99, 2.15, 13.84], [-4.48, 3.59, 13.84], [-2.99, 5.03, 13.84], [-2.99, 2.26, 15.92], [-4.48, 3.7, 15.92], [-2.99, 5.14, 15.92], [-4.48, 0.82, 15.92], [-4.48, 3.8, 17.99], [-2.99, 5.24, 17.99], [-4.48, 0.92, 17.99], [-2.99, 2.36, 17.99], [-2.99, 5.35, 20.06], [-4.48, 1.02, 20.06], [-2.99, 2.47, 20.06], [-4.48, 3.91, 20.06], [-4.48, 1.13, 22.13], [-2.99, 2.57, 22.13], [-4.48, 4.01, 22.13], [-2.99, 5.45, 22.13], [-2.99, 2.67, 24.19], [-4.48, 4.11, 24.15], [-2.99, 5.56, 24.18], [-4.48, 1.23, 24.15], [-4.48, 4.21, 26.23], [-2.98, 5.65, 26.24], [-4.48, 1.34, 26.23], [-2.98, 2.77, 26.24], [-5.92, 0.01, 28.25], [-4.48, 1.44, 28.2], [-5.92, 2.89, 28.27], [-4.48, 4.33, 28.2], [0.0, 1.84, 7.63], [-1.49, 3.28, 7.63], [0.0, 4.72, 7.63], [-1.49, 0.4, 7.63], [-1.49, 3.38, 9.7], [0.0, 4.83, 9.7], [-1.49, 0.5, 9.7], [0.0, 1.94, 9.7], [0.0, 4.93, 11.77], [-1.49, 0.61, 11.77], [0.0, 2.05, 11.77], [-1.49, 3.49, 11.77], [-1.49, 0.71, 13.84], [0.0, 2.15, 13.84], [-1.49, 3.59, 13.84], [0.0, 5.03, 13.84], [0.0, 2.26, 15.92], [-1.49, 3.7, 15.92], [0.0, 5.14, 15.92], [-1.49, 0.82, 15.92], [-1.49, 3.8, 17.99], [0.0, 5.24, 17.99], [-1.49, 0.92, 17.99], [0.0, 2.36, 17.99], [0.0, 5.35, 20.06], [-1.49, 1.02, 20.06], [0.0, 2.47, 20.06], [-1.49, 3.91, 20.06], [-1.49, 1.13, 22.13], [0.0, 2.57, 22.13], [-1.49, 4.01, 22.13], [0.0, 5.45, 22.13], [-0.0, 2.68, 24.21], [-1.48, 4.11, 24.21], [-0.0, 5.56, 24.21], [-1.48, 1.23, 24.21], [-1.5, 4.22, 26.26], [-0.01, 5.66, 26.33], [-1.5, 1.35, 26.27], [-0.01, 2.78, 26.32], [-3.04, 0.01, 28.24], [-1.52, 1.44, 28.4], [-3.04, 2.89, 28.27], [-1.53, 4.32, 28.4], [-8.96, 1.84, 7.63], [-10.45, 3.28, 7.63], [-8.96, 4.72, 7.63], [-10.45, 0.4, 7.63], [-10.45, 3.38, 9.7], [-8.96, 4.83, 9.7], [-10.45, 0.5, 9.7], [-8.96, 1.94, 9.7], [-8.96, 4.93, 11.77], [-10.45, 0.61, 11.77], [-8.96, 2.05, 11.77], [-10.45, 3.49, 11.77], [-10.45, 0.71, 13.84], [-8.96, 2.15, 13.84], [-10.45, 3.59, 13.84], [-8.96, 5.03, 13.84], [-8.96, 2.26, 15.92], [-10.45, 3.7, 15.92], [-8.96, 5.14, 15.92], [-10.45, 0.82, 15.92], [-10.45, 3.8, 17.99], [-8.96, 5.24, 17.99], [-10.45, 0.92, 17.99], [-8.96, 2.36, 17.99], [-8.96, 5.35, 20.06], [-10.45, 1.02, 20.06], [-8.96, 2.47, 20.06], [-10.45, 3.91, 20.06], [-10.45, 1.13, 22.13], [-8.96, 2.57, 22.13], [-10.45, 4.01, 22.13], [-8.96, 5.45, 22.13], [-8.96, 2.68, 24.21], [-10.45, 4.11, 24.22], [-8.96, 5.56, 24.21], [-10.45, 1.23, 24.22], [-10.45, 4.23, 26.28], [-8.95, 5.66, 26.33], [-10.45, 1.36, 26.28], [-8.95, 2.78, 26.32], [-0.03, 0.01, 28.35], [-10.45, 1.43, 28.36], [-11.97, 2.89, 28.38], [-10.45, 4.33, 28.36], [-4.49, 2.88, 42.72], [-4.49, 5.76, 42.61], [-6.48, 4.29, 41.53], [-6.48, 1.47, 41.53], [-4.49, 5.76, 40.02], [-4.49, 2.88, 40.07], [-6.48, 1.45, 38.65], [-6.48, 4.32, 38.65], [-4.49, 2.88, 37.28], [-4.49, 5.76, 37.28], [-6.48, 4.32, 35.88], [-6.48, 1.44, 35.88], [-4.49, 5.76, 34.47], [-4.49, 2.88, 34.46], [-6.46, 1.46, 33.09], [-6.46, 4.31, 33.08], [-4.49, 2.88, 31.56], [-4.49, 5.77, 31.7], [-6.65, 4.33, 30.41], [-6.65, 1.45, 30.41], [-8.47, 2.88, 42.72], [-8.47, 5.76, 42.61], [-10.46, 4.29, 41.53], [-10.46, 1.47, 41.53], [-8.47, 5.76, 40.02], [-8.47, 2.88, 40.07], [-10.46, 1.45, 38.65], [-10.46, 4.32, 38.65], [-8.47, 2.88, 37.28], [-8.47, 5.76, 37.28], [-10.46, 4.32, 35.88], [-10.46, 1.44, 35.88], [-8.44, 5.76, 34.52], [-8.46, 2.88, 34.52], [-10.46, 1.45, 33.14], [-10.46, 4.31, 33.14], [-8.51, 2.88, 31.8], [-8.5, 5.77, 31.82], [-10.46, 4.31, 30.43], [-10.46, 1.46, 30.43], [-0.51, 2.88, 42.72], [-0.51, 5.76, 42.61], [-2.5, 4.29, 41.53], [-2.5, 1.47, 41.53], [-0.51, 5.76, 40.02], [-0.51, 2.88, 40.07], [-2.5, 1.45, 38.65], [-2.5, 4.32, 38.65], [-0.51, 2.88, 37.28], [-0.51, 5.76, 37.28], [-2.5, 4.32, 35.88], [-2.5, 1.44, 35.88], [-0.53, 5.76, 34.52], [-0.52, 2.88, 34.52], [-2.52, 1.46, 33.09], [-2.52, 4.31, 33.08], [-0.46, 2.88, 31.8], [-0.47, 5.77, 31.82], [-2.32, 4.33, 30.41], [-2.32, 1.45, 30.41]], "largest_force_eV_per_A": 0.017}, "notes_on_the_results": {"warnings": ["The Fermi level has reached r²SCAN's own conduction band, whose carriers hold it back, so the barriers are less sure. The edges are read just behind the relaxed atoms."]}, "run_times": ["structure search with the learned potential PET-MAD and D3 (236 atoms): 210 s on 16 vCPUs (Intel Xeon).", "r²SCAN+rVV10 potentials and edges of a bulk crystal in our DFT code (4 atoms): 5 s on 16 vCPUs (AMD EPYC).", "HSE06 band edges of a bulk crystal in our DFT code (4 atoms): 26 s on 16 vCPUs (Intel Xeon).", "r²SCAN+rVV10 relaxation of a slab in our DFT code, 3 runs (236 atoms): 1,347 to 3,912 s each on 60 vCPUs (AMD EPYC, Intel Xeon).", "r²SCAN+rVV10 single point of a slab in our DFT code, 3 runs (176 to 236 atoms): 166 to 857 s each on 60 vCPUs (AMD EPYC, Intel Xeon).", "r²SCAN+rVV10 relaxation of a slab in our DFT code, 3 runs (60 to 176 atoms): 82 to 876 s each on 16 vCPUs (AMD EPYC, Intel Xeon).", "r²SCAN+rVV10 single point of a slab in our DFT code, 2 runs (60 atoms): 39 to 72 s each on 16 vCPUs (Intel Xeon)."]}